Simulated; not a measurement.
{"property": "cleavage with guests", "host": "TiN", "host_structure": "rock-salt", "plane": "(1 0 0)", "guest": "Zr on Ti sites", "coverage": "2.79 per nm², which is 1 in 4 of the plane's own cells", "series": ["The cleavage of rock-salt TiN on (1 0 0), with guests on Ti sites, 1 in 4 cells", "The cleavage of rock-salt TiN on (1 0 0), with Zr on Ti sites"], "definition": "The guests lie in an ordered sheet at the cut. The work of separation is the energy to part the crystal at a cut, per unit area, and so is the sum of the two new faces' energies. The rigid one moves the two sides apart with no atom relaxed, and the traction is its slope with the opening. The relaxed work's change for each guest is the guest's energy on the new face less that in the crystal, which is the segregation energy in Rice and Wang's theory of embrittlement. A negative one weakens the crystal. The number of guests is fixed, as in a fast fracture, and every cell is neutral. The relaxed work takes them from their lowest form in the crystal to their lowest on a face, and the rigid one parts the crystal as it has relaxed around them. The rigid values are those of one cut. The cut one layer further along, or one that leaves the guests on the other half, can be weaker. Other defects of the same atoms in the crystal, such as an interstitial guest beside a vacancy, weren't searched, and may be lower. The z axis is the plane's normal, so a slab's upper face is (1 0 0).", "method": "r²SCAN in VASP 6.6.1 (a patched build), on 48 sites that are 12.7 Å thick, in a cell of 5.98 × 5.98 Å, with about 12.5 Å of vacuum once they're apart. The learned potential PET-MAD ranked the plane's cuts, of which r²SCAN's lowest was taken, and searched the clean faces for a reconstruction in this cell. It then relaxed the guest from the faces' outermost Ti sites, and from each sort of Ti site in the crystal, in 22 relaxations. r²SCAN relaxed the lowest forms, and every value and structure here is DFT's. In the crystal the plane's lattice and the cell's lean were held, and its height relaxed on the coarser mesh, so the traction at no opening isn't quite zero. Moments were tried with the guest in the crystal and on a face. In the guest's relaxations, the host's own atoms were given moments only on a face whose clean form has some. Proposed forms in which a layer peels off were left out, since in a metastable crystal they begin another phase. So were clean faces on which the search's heat or hard shakes had put an atom on another element's site, or sunk one metal below another, which takes diffusion. The slab's middle, with 16 of its atoms, was held as in the crystal. The rest was relaxed on 16 k-points, and the energy is on 49 k-points, with Methfessel–Paxton smearing of 0.2 eV and, where its faces differ, a dipole correction. A relaxation had that only if the slab has a gap and its two vacuum levels differ by over 1 eV. The closed cell has the same points in the plane, and its cut was opened by lengthening its third vector, with fewer points along that as it opens, which can move the curve's tail by up to 3% of the work. All values are from plane waves to 600 eV and the PAW datasets Ti_sv_GW, N_GW_new and Zr_sv_GW. Stresses were corrected for the basis's Pulay stress. Moments, parallel on each face, were tried on any d elements among the atoms that lose bonds, and then also on any C or N that loses about three or more. A magnetic state is given if it's over 4 meV lower, so where moments are just setting in, a traction can be too high by a few per cent of the peak. PBEsol, RPBE and r²SCAN+rVV10 repeated the key energies, and the traction at r²SCAN's peak, as single points on its structures, strained to their own lattices, but for r²SCAN+rVV10, which is on r²SCAN's. The other functionals had the starting moments of r²SCAN's magnetic states, and tried no others. Bader's charges are from critic2. Neighbours are listed out to 2.58 Å, or to 1.22 times the nearest one's distance if that is more, and gaps are those on the k-mesh. There is no spin–orbit coupling, zero-point motion or temperature.", "known_errors": "Values of this sort haven't been checked against measurements. In a few tests, a finer k-mesh, a thicker slab or single points in a second code, our DFT code, moved a guest's change in the relaxed work by about 0.01 eV, or under 1% of its cell's work. A harder search of 9 random cases moved none by over 0.01 eV. Those forms are included, but a face, or a guest on a site, may have a lower one too. The changes in the rigid work and the traction depend far more on the guest's form, and on how it lies to the cut: with N in AlN, two equally low forms give the first as 0.0 and −1.0 eV. ", "change_in_the_relaxed_work_eV_per_guest": {"r2SCAN": -0.53, "PBEsol": -0.49, "RPBE": -0.44, "r2SCAN+rVV10": -0.54}, "agreement_on_that_change": "The methods agree on the sign. They span 0.1 eV, or 20% of their mean size.", "change_in_the_relaxed_work_percent": {"r2SCAN": -8.0, "PBEsol": -7.5, "RPBE": -9.5, "r2SCAN+rVV10": -6.8}, "change_in_the_rigid_work_eV_per_guest": {"r2SCAN": -0.53, "PBEsol": -0.49, "RPBE": -0.45, "r2SCAN+rVV10": -0.54}, "change_in_the_peak_traction_percent": {"r2SCAN": -7.4, "PBEsol": -6.8, "RPBE": -7.7, "r2SCAN+rVV10": -6.9}, "agreement_on_the_traction's_change": "The methods agree on the sign. They span 0.9 percentage points, or 13% of their mean size.", "relaxed_work_of_separation_J_per_m2": {"with_guests": {"r2SCAN": 2.72, "PBEsol": 2.75, "RPBE": 1.849, "r2SCAN+rVV10": 3.34}, "clean": {"r2SCAN": 2.96, "PBEsol": 2.98, "RPBE": 2.04, "r2SCAN+rVV10": 3.58}}, "peak_traction_GPa": {"with_guests": {"r2SCAN": 29.7, "PBEsol": 31.2, "RPBE": 24.9, "r2SCAN+rVV10": 31.6}, "clean": {"r2SCAN": 32.0, "PBEsol": 33.5, "RPBE": 26.9, "r2SCAN+rVV10": 34.0}}, "cut": {"bonds_broken_in_the_cell": "8 Ti–N of 2.12 Å", "outermost_atoms": "4 Ti + 4 N on both faces", "gap_between_its_atomic_planes_ang": 2.12}, "perfect_crystal_r2SCAN": {"space_group": "Fm-3m (225)", "conventional_cell_to_which_the_indices_refer": {"a_ang": 4.231}, "atoms": [{"element": "Ti", "neighbours_ang": "6 N at 2.116", "bader_charge_e": 1.83}, {"element": "N", "neighbours_ang": "6 Ti at 2.116", "bader_charge_e": -1.83}]}, "guest_in_the_crystal_r2SCAN": {"distance_from_the_cut's_middle_ang": 1.09, "neighbours_ang": "4 N at 2.171, 2 N at 2.201", "bader_charge_e": 2.08, "expansion_along_the_normal_on_the_coarser_mesh_ang": 0.11, "that_on_the_finer_mesh_estimated_from_its_remaining_stress_ang": 0.07, "starts_on_the_coarser_mesh": [{"start": "one of the search's", "ended": "as the one given"}], "structure": {"cell_ang": [[5.984, 0.0, 0.0], [0.0, 5.984, 0.0], [0.0, 0.0, 12.808]], "atoms_ang": ["Ti 2.973 2.973 1.109", "N -1.496 1.496 1.077", "Ti 4.488 4.488 3.213", "N 0.000 2.992 3.218", "Ti 5.985 5.985 5.337", "N 1.496 4.488 5.337", "Ti 7.480 7.480 7.469", "N 2.992 5.984 7.456", "Ti 8.957 8.957 9.564", "N 4.488 7.480 9.597", "N 6.023 8.937 11.741", "Ti 2.973 6.003 1.109", "N -1.496 4.488 1.133", "Ti 4.488 7.480 3.208", "N 0.000 5.984 3.218", "Ti 5.985 8.975 5.337", "N 1.496 7.480 5.337", "Ti 7.480 10.472 7.465", "N 2.992 8.976 7.456", "Ti 8.957 11.988 9.564", "N 4.488 10.472 9.540", "Ti 10.472 13.464 11.741", "N 6.023 12.007 11.741", "Ti 6.003 2.973 1.109", "N 1.496 1.496 1.075", "Ti 7.480 4.488 3.208", "N 2.992 2.992 3.218", "Ti 8.975 5.985 5.337", "N 4.488 4.488 5.337", "Ti 10.472 7.480 7.465", "N 5.984 5.984 7.456", "Ti 11.988 8.957 9.564", "N 7.480 7.480 9.599", "Ti 13.464 10.472 11.741", "N 8.937 8.937 11.741", "Ti 6.003 6.003 1.109", "N 1.496 4.488 1.077", "Ti 7.480 7.480 3.205", "N 2.992 5.984 3.218", "Ti 8.975 8.975 5.337", "N 4.488 7.480 5.337", "Ti 10.472 10.472 7.460", "N 5.984 8.976 7.456", "Ti 11.988 11.988 9.564", "N 7.480 10.472 9.597", "Ti 13.464 13.464 11.741", "N 8.937 12.007 11.741", "Zr 10.472 10.472 11.741"]}}, "guest_on_a_face_r2SCAN": {"face": "upper", "height_over_the_host's_outermost_atom_ang": -0.05, "neighbours_ang": "1 N at 2.132, 4 N at 2.173", "bader_charge_e": 2.11, "work_function_eV": {"upper_face": 2.45, "lower_face": 2.76}, "starts_on_the_coarser_mesh": [{"start": "one of the search's", "ended": "as the one given"}], "structure": {"cell_ang": [[5.984, 0.0, 0.0], [0.0, 5.984, 0.0], [0.0, 0.0, 23.1]], "atoms_ang": ["Ti 2.992 2.991 6.378", "N -1.495 1.496 6.200", "Ti 4.489 4.488 8.390", "N 0.001 2.992 8.359", "Ti 5.985 5.984 10.481", "N 1.497 4.488 10.481", "Ti 7.481 7.480 12.597", "N 2.993 5.984 12.597", "Ti 8.968 8.967 14.682", "N 4.489 7.480 14.716", "N 6.025 8.936 16.912", "Ti 2.992 5.984 6.378", "N -1.495 4.488 6.210", "Ti 4.489 7.480 8.387", "N 0.001 5.984 8.359", "Ti 5.985 8.976 10.481", "N 1.497 7.480 10.481", "Ti 7.481 10.472 12.597", "N 2.993 8.976 12.597", "Ti 8.968 11.977 14.682", "N 4.489 10.472 14.734", "Ti 10.473 13.464 16.699", "N 6.025 12.008 16.912", "Ti 5.985 2.991 6.378", "N 1.497 1.496 6.209", "Ti 7.481 4.488 8.387", "N 2.993 2.992 8.359", "Ti 8.977 5.984 10.481", "N 4.489 4.488 10.481", "Ti 10.473 7.480 12.597", "N 5.985 5.984 12.597", "Ti 11.978 8.967 14.682", "N 7.481 7.480 14.709", "Ti 13.465 10.472 16.699", "N 8.937 8.936 16.912", "Ti 5.985 5.984 6.378", "N 1.497 4.488 6.200", "Ti 7.481 7.480 8.389", "N 2.993 5.984 8.359", "Ti 8.977 8.976 10.481", "N 4.489 7.480 10.481", "Ti 10.473 10.472 12.597", "N 5.985 8.976 12.597", "Ti 11.978 11.977 14.682", "N 7.481 10.472 14.716", "Ti 13.465 13.464 16.695", "N 8.937 12.008 16.912", "Zr 10.473 10.472 16.866"]}}, "clean_slab_r2SCAN": {"work_function_eV": 2.76, "largest_move_from_the_crystal's_sites_ang": 0.13}, "rigid_opening_with_guests_r2SCAN": {"columns": ["opening_ang", "energy_J_per_m2", "traction_GPa"], "rows": ["0 | 0.0 | 1.26", "0.25 | 0.446 | 27.3", "0.38 | 0.824 | 29.7", "0.45 | 1.032 | 29.4", "0.65 | 1.586 | 25.3", "0.9 | 2.136 | 18.3", "1.4 | 2.751 | 7.38", "2.2 | 3.096 | 2.35", "apart | 3.406 | –"]}, "rigid_opening_clean_r2SCAN": {"columns": ["opening_ang", "energy_J_per_m2", "traction_GPa"], "rows": ["0 | 0.0 | -0.44", "0.25 | 0.461 | 29.4", "0.38 | 0.867 | 32.0", "0.45 | 1.091 | 31.7", "0.65 | 1.693 | 27.5", "0.9 | 2.293 | 19.7", "1.4 | 2.967 | 8.1", "2.2 | 3.341 | 2.48", "apart | 3.642 | –"]}, "run_times": ["r²SCAN relaxation of the crystal, in VASP (2 atoms): 165 s on 16 vCPUs (AMD EPYC).", "a search of cuts and their faces on the learned potential PET-MAD (12 atoms): 107 s on 16 vCPUs (AMD EPYC).", "r²SCAN relaxation of a slab, in VASP (12 atoms): 545 s on 16 vCPUs (AMD EPYC).", "r²SCAN trial of moments, in VASP (12 atoms): 229 s on 16 vCPUs (AMD EPYC).", "r²SCAN relaxation of a slab, from a shake, in VASP (12 atoms): 554 s on 16 vCPUs (AMD EPYC).", "a search of faces in a wider cell on the learned potential PET-MAD (48 atoms): 321 s on 16 vCPUs (Intel Xeon).", "r²SCAN relaxation of a slab, in VASP, 2 runs (48 atoms): 872 to 1,706 s each on 32 vCPUs (Intel Xeon).", "r²SCAN trial of moments, in VASP, 3 runs (48 atoms): 1,373 to 2,913 s each on 32 vCPUs (AMD EPYC, Intel Xeon).", "r²SCAN relaxation of a slab, from a shake, in VASP (48 atoms): 5,704 s on 32 vCPUs (AMD EPYC).", "a search of a guest's sites on the learned potential PET-MAD (48 atoms): 77 s on 16 vCPUs (AMD EPYC).", "r²SCAN single point of the closed cell, in VASP, 3 runs (48 atoms): 550 to 1,083 s each on 32 vCPUs (AMD EPYC, Intel Xeon).", "r²SCAN single point of a slab, in VASP, 4 runs (48 atoms): 1,246 to 6,623 s each on 32 vCPUs (AMD EPYC, Intel Xeon).", "r²SCAN single point of a partly opened cut, in VASP, 14 runs (48 atoms): 961 to 1,333 s each on 32 vCPUs (AMD EPYC, Intel Xeon).", "PBEsol relaxation of the crystal, in VASP (2 atoms): 27 s on 16 vCPUs (AMD EPYC).", "PBEsol single point of the closed cell, in VASP, 2 runs (48 atoms): 599 to 704 s each on 32 vCPUs (AMD EPYC, Intel Xeon).", "PBEsol single point of a slab, in VASP, 4 runs (48 atoms): 696 to 2,821 s each on 32 vCPUs (AMD EPYC).", "PBEsol single point of a partly opened cut, in VASP, 2 runs (48 atoms): 617 to 925 s each on 32 vCPUs (AMD EPYC, Intel Xeon).", "RPBE relaxation of the crystal, in VASP (2 atoms): 20 s on 16 vCPUs (AMD EPYC).", "RPBE single point of the closed cell, in VASP, 2 runs (48 atoms): 548 to 833 s each on 32 vCPUs (AMD EPYC, Intel Xeon).", "RPBE single point of a slab, in VASP, 4 runs (48 atoms): 942 to 1,536 s each on 32 vCPUs (AMD EPYC, Intel Xeon).", "RPBE single point of a partly opened cut, in VASP, 2 runs (48 atoms): 589 to 990 s each on 32 vCPUs (AMD EPYC).", "r²SCAN+rVV10 single point of the closed cell, in VASP, 2 runs (48 atoms): 923 to 1,396 s each on 32 vCPUs (AMD EPYC).", "r²SCAN+rVV10 single point of a slab, in VASP, 4 runs (48 atoms): 1,050 to 1,850 s each on 32 vCPUs (AMD EPYC).", "r²SCAN+rVV10 single point of a partly opened cut, in VASP, 2 runs (48 atoms): 1,254 to 1,867 s each on 32 vCPUs (AMD EPYC).", "r²SCAN relaxation of the crystal with its guest, in VASP (48 atoms): 2,217 s on 32 vCPUs (AMD EPYC)."]}